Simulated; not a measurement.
{"property": "nucleation of a metal on a surface: a small cluster, flat against heaped", "metal": "Nb", "atoms": 4, "substrate": "bare GaN(10-10)", "series": ["Nb clusters on bare GaN(10-10), by the number of atoms", "Clusters of 4 atoms on bare GaN(10-10), by the metal", "Clusters of 4 Nb atoms, by the substrate"], "slab": "The slab was cut from the bulk crystal, with 4 bilayers and a bare, relaxed back. The lowest 2 are held. Its cell has 96 atoms.", "method": "Plane-wave PAW DFT, with a dipole correction, a 2×2 k-mesh and 0.03 eV of Gaussian smearing, from which the energies are extrapolated to none. r²SCAN+rVV10 (cutoff 510 eV) chose the structures. PBEsol (510 eV) and rev-vdW-DF2 (510 eV) relaxed those again wherever they give a value, with no wider search. All are on r²SCAN+rVV10's lattice. HSE06+D3(BJ) (510 eV) gives single points on r²SCAN+rVV10's structures. In the DFT code each final energy had a search for lower electronic states with collinear spins, which doesn't try every magnetic order. There is no spin–orbit, zero-point or thermal term, and no vibrations were calculated. The free atom is in each method's lowest state, which needn't be the real atom's.", "search": "The learned potentials PET-MAD-S v1.6.0 and PET-OMat-S v1.0.0 (with D3) and a third one relaxed 450 random, grown and altered starts, and any that split or came within 4.3 Å of its periodic image was dropped. r²SCAN+rVV10 at 450 eV on a 1×1 k-mesh shifted off Γ began to relax 19 of their low structures, and went on with 5, of which 3 had the full settings. A potential also chose some of the relaxations' steps, but every structure here ends on DFT's own forces (at most 0.06 eV/Å, or 0.08 in the other relaxed methods).", "definitions": "A cluster is heaped if an atom sits on top of others, or stands over 1.2 Å above one and clearly further from the slab, so an upright one counts. Any other is called flat, and can be tilted, puckered or even three-dimensional. Either may be a saddle. One under which a bond of the slab has parted counts apart, as reacted. Reactions, alloying and defects weren't searched for. But for their difference, the energies are of the lower of flat and heaped, and a positive binding is a gain.", "known_errors": "This method missed our own marks against measurements. In r²SCAN+rVV10, dimers' binding on metals had a median error of 47% (0.09 eV; always guessing the measured median gives 34%), too strong in 6 of 14, with the right sign in 10 of 11 changes over 0.1 eV. Lone atoms' binding, nearly all on metals, had a median error of 26% (0.53 eV; always guessing the measured median gives 15%), too strong in 21 of 26, with the right sign in 48 of 62 changes over 0.1 eV. Whether the flat cluster of six is the lower gave the observed wetting in 50 of 59 pairs, and wrongly said 'wets' in 9 and 'does not wet' in 0, while guessing that metals alone are wetted gets 50. No nitride, silica or passivated face was among these. A search of twice the effort from another seed, on 25 random pairs of this sort, ended over 0.1 eV lower for 8 of 129 structures and as much higher for 1 (by at most 1.2 eV, or 11% of that one's binding against free atoms). It found 6 forms that the first hadn't, and missed 3. With a denser mesh (and a metal one layer thicker) or a wider sheet, the binding per atom of 12 clusters of four against free atoms moved by at most 0.09 eV (2%). Heaped less flat moved by at most 0.11 eV (10% of its mean size), but for one case whose new search missed the lowest heap, by 2.0 eV.", "doubts": ["Some of these results are doubtful; see the notes after them."], "note": "Its flat form's atoms differ in height by 1.1 Å, so that form isn't a level layer.", "energies_eV": {"heaped less flat, for the whole cluster (positive if flat is lower)": {"r²SCAN+rVV10": 1.55, "PBEsol": 1.36, "rev-vdW-DF2": 1.46, "HSE06+D3(BJ)": 1.58}, "binding per atom, against lone adatoms": {"r²SCAN+rVV10": 0.5, "PBEsol": 0.58, "rev-vdW-DF2": 0.38, "HSE06+D3(BJ)": 0.58}, "binding of the last atom, against a lone adatom": {"r²SCAN+rVV10": 0.97, "PBEsol": 0.99, "rev-vdW-DF2": 0.81}, "energy per atom over the bulk metal": {"r²SCAN+rVV10": 1.51, "PBEsol": 1.68, "rev-vdW-DF2": 1.49}, "binding per atom, against free atoms": {"r²SCAN+rVV10": 5.25, "PBEsol": 6.02, "rev-vdW-DF2": 5.85, "HSE06+D3(BJ)": 5.25}, "binding against two clusters, of 2 and 2 atoms": {"r²SCAN+rVV10": 2.01, "PBEsol": 1.91, "rev-vdW-DF2": 1.59, "HSE06+D3(BJ)": 1.97}}, "agreement_on_the_sign": {"heaped less flat, for the whole cluster (positive if flat is lower)": "all 4 methods agree", "binding per atom, against lone adatoms": "all 4 methods agree"}, "structures_in_r²SCAN+rVV10": {"surface_cell_ang": [[10.85, 0.0], [-4.94, 9.09]], "flat": {"shape": "three-dimensional", "raised_atoms": 0, "distances_between_neighbours_ang": [2.53, 2.53, 2.82, 2.82], "each_atom's_nearest_in_the_slab_ang": ["N 1.89", "Ga 2.79, Ga 2.79", "N 1.89", "N 2.00, N 2.00"], "heights_over_the_clean_slab's_highest_atom_but_H_ang": [1.72, 2.49, 1.72, 1.41], "largest_move_of_a_slab_atom_but_H_ang": 0.63, "bader_charge_e": 2.7, "atoms'_Hirshfeld_moments_muB": [0.2, 0.2, 0.2, 1.2], "moment_of_the_cell_muB": 2.0, "highest_filled_and_lowest_empty_level_on_the_mesh_from_the_vacuum_eV": [-3.44, -2.9], "binding_within_the_cluster_lifted_off_and_frozen_eV": 7.77, "binding_of_that_frozen_cluster_to_the_slab_eV": 13.25, "distance_to_its_periodic_image_ang": 5.8, "atoms_from_its_middle_ang": ["Nb 1.96 -0.96 -0.12", "Nb -0.30 0.55 0.66", "Nb -0.27 -2.16 -0.12", "Nb -1.39 2.56 -0.43"], "nearest_slab_atoms_ang": ["N 2.28 -0.92 -1.97", "N -0.47 -2.41 -1.97", "N -0.21 3.49 -1.75", "N -2.81 2.08 -1.75", "Ga -1.85 3.41 -2.89", "Ga 0.84 1.61 -1.65", "Ga -1.81 0.17 -1.65", "Ga 3.31 -2.85 -1.53", "Ga 0.59 -4.32 -1.53", "Ga 0.63 -1.15 -2.92", "Ga -2.22 -2.75 -2.71", "Ga 3.52 0.37 -2.71", "N -0.28 0.51 -2.86"]}, "heaped": {"shape": "three-dimensional", "raised_atoms": 1, "distances_between_neighbours_ang": [2.32, 2.41, 2.7, 2.74, 2.81, 2.81], "each_atom's_nearest_in_the_slab_ang": ["Ga 2.72, Ga 2.72", "N 2.08", "N 2.07", "Ga 4.34"], "heights_over_the_clean_slab's_highest_atom_but_H_ang": [2.12, 2.06, 2.05, 4.1], "largest_move_of_a_slab_atom_but_H_ang": 0.38, "bader_charge_e": 1.44, "atoms'_Hirshfeld_moments_muB": [-0.3, -0.4, 0.0, 0.9], "moment_of_the_cell_muB": 0.0, "highest_filled_and_lowest_empty_level_on_the_mesh_from_the_vacuum_eV": [-3.86, -3.38], "binding_within_the_cluster_lifted_off_and_frozen_eV": 11.37, "binding_of_that_frozen_cluster_to_the_slab_eV": 8.1, "distance_to_its_periodic_image_ang": 7.9, "atoms_from_its_middle_ang": ["Nb 0.75 -1.38 -0.46", "Nb 0.59 1.42 -0.53", "Nb -1.53 0.26 -0.53", "Nb 0.19 -0.30 1.52"], "nearest_slab_atoms_ang": ["N -1.99 0.38 -2.55", "N 0.77 1.88 -2.55", "Ga -1.00 -1.40 -2.54", "Ga 1.72 0.09 -2.53", "N 0.64 -1.16 -3.58", "Ga -0.90 1.67 -3.46"]}}, "states_in_HSE06+D3(BJ)": {"flat": {"moment_of_the_cell_muB": 2.0, "highest_filled_and_lowest_empty_level_on_the_mesh_from_the_vacuum_eV": [-3.54, -2.59]}, "heaped": {"moment_of_the_cell_muB": 0.0, "highest_filled_and_lowest_empty_level_on_the_mesh_from_the_vacuum_eV": [-3.85, -2.96]}, "clean slab": {"band_edges_from_the_vacuum_on_a_2x2_mesh_through_Gamma_eV": [-6.27, -3.46]}, "D3's_part_of_heaped_less_flat_which_can_jump_with_coordination_eV": 0.38}, "lone_adatom": {"binding_against_the_free_atom_eV": {"r²SCAN+rVV10": 4.76, "PBEsol": 5.44, "rev-vdW-DF2": 5.47, "HSE06+D3(BJ)": 4.67}, "in_r²SCAN+rVV10": {"each_atom's_nearest_in_the_slab_ang": ["N 1.93, N 1.94"], "heights_over_the_clean_slab's_highest_atom_but_H_ang": [1.26], "largest_move_of_a_slab_atom_but_H_ang": 0.72, "bader_charge_e": 1.48, "atoms'_Hirshfeld_moments_muB": [0.9], "moment_of_the_cell_muB": 1.0, "highest_filled_and_lowest_empty_level_on_the_mesh_from_the_vacuum_eV": [-4.5, -3.52]}}, "free_atom's_unpaired_electrons": {"r²SCAN+rVV10": 5.0, "PBEsol": 5.0, "rev-vdW-DF2": 5.0, "HSE06+D3(BJ)": 5.0}, "bulk_metal_cohesive_energy_eV": {"r²SCAN+rVV10": 6.76, "PBEsol": 7.7, "rev-vdW-DF2": 7.34}, "clean_slab_in_r²SCAN+rVV10": {"band_edges_from_the_vacuum_on_a_2x2_mesh_through_Gamma_eV": [-5.87, -3.91]}, "other_runs": "Those of the lone adatom, the clean slab and the other references are in this pair's record of two atoms, and each smaller cluster's in its own.", "notes_on_the_results": {"doubts": ["The lone adatom is only metastable. A separate search found one that stretches or opens a bond of the surface, and is more strongly bound by 1.34 eV in r²SCAN+rVV10 (22% of its binding).", "With 2 Nb a reacted structure lies lower in r²SCAN+rVV10, so the intact ones that the energies use are only metastable.", "The program questioned the state or energy of the free atom in PBEsol (fractionally_occupied_shell) and the free atom in rev-vdW-DF2 (fractionally_occupied_shell)."]}, "run_times": ["relaxations with a learned potential, and not DFT, 5 runs (100 atoms): 1 to 29 s each on one shared H100.", "search for a cluster's structures on the learned potential PET-MAD-S v1.6.0 (100 atoms): 521 s on 8 vCPUs (AMD EPYC).", "search for a cluster's structures on the learned potential PET-OMat-S v1.0.0 (100 atoms): 335 s on 8 vCPUs (AMD EPYC).", "r²SCAN+rVV10 points of a first look at a cluster, in the DFT code, 11 runs (100 atoms): 14 to 22 s each on one H100.", "r²SCAN+rVV10 points of a first look at a cluster (first steps chosen on PET-MAD-S v1.6.0, corrected to them), in the DFT code, 4 runs (100 atoms): 26 to 40 s each on one H100.", "r²SCAN+rVV10 points of a first look at a cluster (first steps chosen on PET-OMat-S v1.0.0, corrected to them), in the DFT code, 4 runs (100 atoms): 24 to 42 s each on one H100.", "r²SCAN+rVV10 points that relax a cluster, in the DFT code, 3 runs (100 atoms): 15 to 32 s each on one H100.", "r²SCAN+rVV10 points that relax a cluster (first steps chosen on PET-MAD-S v1.6.0, corrected to them), in the DFT code (100 atoms): 23 s on one H100.", "r²SCAN+rVV10 points that relax a cluster (first steps chosen on PET-OMat-S v1.0.0, corrected to them), in the DFT code (100 atoms): 27 s on one H100.", "r²SCAN+rVV10 points that relax a cluster, with the search for lower states, in the DFT code, 2 runs (100 atoms): 32 to 38 s each on one H100.", "r²SCAN+rVV10 points that relax a cluster, with the search for lower states (first steps chosen on PET-OMat-S v1.0.0, corrected to them), in the DFT code (100 atoms): 40 s on one H100.", "PBEsol points that relax a cluster, with the search for lower states, in the DFT code (100 atoms): 27 s on one H100.", "rev-vdW-DF2 points that relax a cluster, with the search for lower states, in the DFT code (100 atoms): 29 s on one H100.", "HSE06+D3(BJ) single point of a cluster on its slab, with the search for lower states, in the DFT code, 2 runs (100 atoms): 66 to 91 s each on one H100.", "r²SCAN+rVV10 single points of a cluster lifted off its slab, with the search for lower states, in the DFT code, 2 runs (4 atoms): 22 to 26 s each on one H100.", "PBEsol points that relax a cluster, with the search for lower states (first steps chosen on PET-OMat-S v1.0.0, corrected to them), in the DFT code (100 atoms): 27 s on one H100.", "rev-vdW-DF2 points that relax a cluster, with the search for lower states (first steps chosen on PET-OMat-S v1.0.0, corrected to them), in the DFT code (100 atoms): 31 s on one H100."]}